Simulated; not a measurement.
{"material": "P31c Si₃N₄(10-10) on Fm-3m AgBr(110)", "family": "junctions of semiconductors and insulators", "design": {"substrate": "AgBr", "film": "Si3N4 P31c", "fit": 1}, "method": "One abrupt interface between two stoichiometric slabs in vacuum, at 0 K, with the film strained to the substrate. Indices are on the axes of each space group's standard setting. Each crystal was relaxed beforehand in r²SCAN+rVV10 in VASP. The learned potential PET-MAD ranked its faces and endings, and with D3 chose the arrangement, and but for magnetic metals and some other magnets set the film's thinning and inner displacements and each slab's far face, which DFT holds as they are. r²SCAN+rVV10 in our DFT code (PAW, 480 eV, dipole correction) relaxed up to 6 Å on each side of the interface, and the same atoms of each slab alone, for up to three pairs of endings. The values are those of the pair with the highest work of separation less the cost of its two cuts, which is the potential's less what the bare slabs gain in DFT. Band edges are those of the unstrained bulk crystals in HSE06, plus any spin–orbit shift from r²SCAN in VASP, lined up by the atoms' potentials in each slab's middle, and followed to the interface along any field there.", "check_against_measurements": {"summary": "The valence offsets were compared with published measurements on 103 pairs, whatever face was measured, and the conduction offsets on 40, many of them derived from measured gaps. They were 0.91 and 0.93 eV off (root mean square). Half of the valence offsets were within 0.38 eV, but 19 missed by over 1 eV, and the worst by 3.9 eV. Sorted afterwards, those with a face that is said to be made neutral by a partly filled plane, or with a warning of a field, did no better than predicting no change, and those with a gap of over 6 eV were about 1.2 eV off. The work and the dipole are unchecked. About a fifth of the library was added after this comparison: most of its magnets, ordered alloys and semimetals, every crystal of over 24 atoms, and those with Pr, Nd or a noble gas.", "properties": {"valence offset": {"bar": "missed, with a mean error in a change of 0.92 eV, against a bar of 0.35 and 1.76 for predicting no change", "least_change_taken_as_resolved": "0.95 eV"}, "conduction offset": {"bar": "missed, with a mean error in a change of 0.70 eV, against a bar of 0.35 and 1.42 for predicting no change", "least_change_taken_as_resolved": "0.95 eV"}}}, "known_limit": "Our DFT code often warns that a k-mesh, which is shifted off Γ, lacks the crystal's symmetry. For 107 bulk crystals with that warning, the HSE06 gaps were within 0.1 eV of VASP's. Its effect on the slabs is untested.", "warnings": ["Only those faces of Si₃N₄ that have small cells were tried, so it may have one of lower energy.", "Nothing tests how far the two crystals would react in time, or whether this interface could be grown. Other faces, endings or oxygen contents can give very different values."], "caution": "Some of these results are doubtful; see the notes after them.", "substrate": {"formula": "AgBr", "space_group": "Fm-3m", "lattice_lengths_A": [5.74, 5.74, 5.74], "face": "(110)", "cells_in_the_ending": 1, "outer_planes_before_relaxing": "AgBr, AgBr at 2.0 Å", "on_the_relaxed_bare_face": "each element's outermost atom lies at a depth of 0.0 Å for Br and 0.7 Å for Ag", "hse06_gap_eV": 1.94, "r2scan_rvv10_gap_without_spin_orbit_coupling_eV": 1.24, "spin_orbit_coupling_included": true, "bare_ionisation_energy_eV": 6.61, "bare_electron_affinity_eV": 4.67}, "film": {"formula": "Si3N4", "space_group": "P31c", "lattice_lengths_A": [7.744, 7.744, 5.614], "face": "(10-10)", "cells_in_the_ending": 1, "outer_planes_before_relaxing": "Si, SiN at 0.7 Å, N₄ at 1.2 Å, Si at 1.7 Å (the cut goes through a plane of Si₂, and leaves it partly filled, with Si)", "on_the_relaxed_bare_face": "each element's outermost atom lies at a depth of 0.0 Å for Si and 0.1 Å for N", "note": "The lattice lengths are the unstrained crystal's, and the bare levels the strained film's.", "hse06_gap_eV": 6.14, "r2scan_rvv10_gap_without_spin_orbit_coupling_eV": 5.31, "spin_orbit_coupling_included": false, "bare_ionisation_energy_eV": 6.92, "bare_electron_affinity_eV": 0.78}, "fit": "1 cell of Si₃N₄(10-10) on 2 of AgBr(110), with [0001] along [001], in 46.6 Å² and 128 atoms; the film is strained by +4.8% and +2.2% in the plane and −2.2% along its normal", "values": {"valence_offset_eV": -0.99, "conduction_offset_eV": 3.21, "work_of_separation_J_per_m2": 1.36, "shortest_distance_across_A": 2.17, "interface_dipole_eV": -0.68, "alignment": "straddling (type I), with the lower conduction edge in AgBr and the higher valence edge in AgBr"}, "standard_errors": {}, "definitions": {"valence_offset_eV": "The film's valence edge less the substrate's.", "conduction_offset_eV": "The film's conduction edge less the substrate's.", "work_of_separation_J_per_m2": "The energy to part the interface into two relaxed slabs, with the film still strained.", "shortest_distance_across_A": "The shortest distance between an atom of the substrate and one of the film.", "interface_dipole_eV": "How far joining raises the film's levels against the substrate's, from where a common vacuum level puts them."}, "search": ["the learned potential PET-MAD, with D3's dispersion, relaxed 32 placings of 2 pairs of endings, and has a work of separation of 1.38 J/m² for this one", "AgBr ends, before relaxing and in one cell of its face, in AgBr, AgBr at 2.0 Å", "Si₃N₄ ends, before relaxing and in one cell of its face, in Si, SiN at 0.7 Å, N₄ at 1.2 Å, Si at 1.7 Å (the cut goes through a plane of Si₂, and leaves it partly filled, with Si)"], "other_endings": ["in the same DFT with Si₃N₄ ending in N₂, Si₂N at 0.5 Å, Si at 1.1 Å, Si at 1.7 Å (the cut goes through a plane of N₄, and leaves it partly filled, with N₂), which ranks 0.76 J/m² behind: valence offset −0.87 eV, conduction offset +3.33 eV, dipole +1.98 eV and work of separation 1.17 J/m², with a bare ionisation energy of 9.46 eV for Si₃N₄ and N–Ag nearest across (its joined cell's furthest atom, of Br, moved 2.10 Å; less sure, for states deep in a bare slab's gap and a rearranged joined cell)"], "bonding": "shortest distance across 2.17 Å (N–Ag, the film's atom first); contacts within 1.17 times their covalent radii and 0.7 Å of both atoms' shortest: N–Ag 4.3 per nm² at 2.17–2.30 Å, Si–Br 2.1 per nm² at 2.23 Å", "structure": {"cell_A": [[0.0, 5.74, 0.0], [-8.117, 0.0, 0.0], [0.0, 0.0, 56.0]], "symbols": "Ag Br Ag Br Ag Br Ag Br Ag Br Ag Br Ag Br Ag Br Ag Br Ag Br Ag Br Ag Br Ag Br Ag Br Ag Br Ag Br Ag Br Ag Br Ag Br Ag Br Ag Br Ag Br Si Si N N N N N Si Si Si Si N N N N N N Si Si Si Si N N N N N Si Si Si Si N N N N N Si Si Si Si N N N N N N Si Si Si Si N N N N N Si Si Si Si N N N N N Si Si Si Si N N N N N N Si Si Si Si N N N N N Si Si", "substrate_atoms": 44, "positions_from_the_learned_potential_A": [[-4.06, 0.02, 7.9], [-4.05, 2.89, 7.5], [-2.02, 2.88, 9.44], [-2.03, 0.02, 9.75], [-4.06, 0.01, 11.77], [-4.05, 2.88, 11.65], [-2.03, 2.87, 13.73], [-2.03, 0.0, 13.73], [-4.06, 5.74, 15.76], [-4.06, 2.87, 15.76], [-2.03, 2.87, 17.79], [-2.03, 0.0, 17.79], [-4.06, 0.0, 19.82], [-4.06, 2.87, 19.82], [-2.03, 2.87, 21.85], [-2.03, 0.0, 21.85], [-3.96, 5.65, 23.99], [-4.04, 2.8, 23.73], [-2.33, 3.14, 25.89], [-1.99, 0.15, 26.06], [-5.04, 5.57, 28.28], [-4.09, 2.88, 27.97], [-0.0, 0.02, 7.9], [-8.11, 2.89, 7.5], [-6.08, 2.88, 9.44], [-6.09, 0.02, 9.75], [-0.0, 0.01, 11.77], [-8.11, 2.88, 11.65], [-6.09, 2.87, 13.73], [-6.09, 0.0, 13.73], [0.0, 5.74, 15.76], [0.0, 2.87, 15.76], [-6.09, 2.87, 17.79], [-6.09, 0.0, 17.79], [0.0, 0.0, 19.82], [0.0, 2.87, 19.82], [-6.09, 2.87, 21.85], [-6.09, 0.0, 21.85], [-0.04, 0.03, 23.94], [-0.01, 2.9, 23.98], [-5.84, 2.73, 25.87], [-6.03, 5.66, 25.87], [-2.39, 0.71, 28.63], [-0.01, 2.88, 27.69], [-8.11, 0.43, 48.5], [-6.52, 3.18, 47.91], [-7.82, 2.09, 48.39], [-7.27, 4.82, 48.09], [-4.99, 2.82, 48.25], [-1.64, 0.54, 48.09], [-2.32, 3.45, 47.72], [-1.27, 2.18, 47.5], [-2.18, 5.01, 46.99], [-7.32, 4.94, 46.26], [-3.95, 3.21, 47.02], [-3.8, 4.94, 46.35], [-6.63, 3.41, 46.12], [-0.85, 2.04, 45.83], [-0.86, 5.01, 45.83], [-6.42, 0.61, 45.84], [-3.72, 1.95, 45.73], [-4.66, 0.44, 45.45], [-7.31, 2.05, 45.33], [-2.23, 2.07, 44.79], [-1.2, 4.97, 44.16], [-2.18, 0.63, 43.79], [-2.1, 3.5, 43.82], [-4.92, 0.14, 43.71], [-7.2, 1.98, 43.62], [-7.75, 4.88, 43.32], [-6.54, 0.43, 43.1], [-3.51, 0.43, 42.71], [-7.57, 3.3, 42.52], [-2.49, 3.3, 42.14], [-3.69, 2.01, 41.91], [-3.15, 4.85, 41.61], [-0.86, 3.01, 41.52], [-6.14, 0.65, 41.41], [-6.24, 3.5, 41.39], [-5.23, 2.11, 41.03], [-6.27, 4.97, 40.42], [-3.21, 4.98, 39.88], [-0.63, 3.34, 39.83], [-7.88, 4.89, 39.65], [-2.34, 3.53, 39.35], [-4.88, 2.1, 39.33], [-4.88, 4.97, 39.34], [-2.34, 0.66, 39.33], [-7.88, 2.02, 39.03], [-0.63, 0.47, 38.84], [-3.21, 2.11, 38.8], [-6.27, 2.1, 38.25], [-5.23, 4.98, 37.64], [-6.24, 0.63, 37.28], [-6.13, 3.52, 37.26], [-0.86, 0.14, 37.15], [-3.15, 1.98, 37.06], [-3.69, 4.88, 36.76], [-2.49, 0.43, 36.54], [-7.57, 0.43, 36.15], [-3.51, 3.3, 35.96], [-6.54, 3.3, 35.58], [-7.75, 2.01, 35.35], [-7.18, 4.86, 35.07], [-4.9, 3.04, 34.91], [-2.11, 0.64, 34.86], [-2.17, 3.5, 34.88], [-1.2, 2.11, 34.51], [-2.21, 4.94, 33.89], [-7.28, 4.95, 33.35], [-4.65, 3.33, 33.19], [-3.7, 4.84, 32.91], [-6.4, 3.51, 32.83], [-0.86, 2.14, 32.84], [-0.84, 4.93, 32.85], [-6.61, 0.57, 32.56], [-3.77, 2.07, 32.29], [-3.95, 0.36, 31.67], [-7.32, 2.13, 32.36], [-2.14, 2.17, 31.65], [-1.21, 4.99, 31.17], [-2.3, 0.56, 30.91], [-1.64, 3.41, 30.55], [-5.02, 0.02, 30.43], [-7.29, 1.99, 30.61], [-7.82, 4.95, 30.28], [-6.6, 0.36, 30.77], [-0.01, 3.27, 29.89]], "relaxed_positions_A": [[-4.06, 0.02, 7.9], [-4.05, 2.89, 7.5], [-2.02, 2.88, 9.44], [-2.03, 0.02, 9.75], [-4.06, 0.01, 11.77], [-4.05, 2.88, 11.65], [-2.03, 2.87, 13.73], [-2.03, 0.0, 13.73], [-4.06, 5.74, 15.76], [-4.06, 2.87, 15.76], [-2.03, 2.87, 17.79], [-2.03, 0.0, 17.79], [-4.06, 0.0, 19.82], [-4.06, 2.87, 19.82], [-2.03, 2.87, 21.85], [-2.03, 0.0, 21.85], [-3.98, 5.71, 23.95], [-4.05, 2.84, 23.74], [-2.3, 3.07, 25.88], [-2.0, 0.11, 26.06], [-5.0, 5.52, 28.26], [-4.11, 2.86, 27.95], [-0.0, 0.02, 7.9], [-8.11, 2.89, 7.5], [-6.08, 2.88, 9.44], [-6.09, 0.02, 9.75], [-0.0, 0.01, 11.77], [-8.11, 2.88, 11.65], [-6.09, 2.87, 13.73], [-6.09, 0.0, 13.73], [0.0, 5.74, 15.76], [0.0, 2.87, 15.76], [-6.09, 2.87, 17.79], [-6.09, 0.0, 17.79], [0.0, 0.0, 19.82], [0.0, 2.87, 19.82], [-6.09, 2.87, 21.85], [-6.09, 0.0, 21.85], [-0.03, 0.02, 23.91], [-0.02, 2.89, 23.97], [-5.89, 2.76, 25.83], [-6.04, 5.67, 25.87], [-2.38, 0.74, 28.61], [-0.01, 2.87, 27.68], [-8.11, 0.43, 48.5], [-6.52, 3.18, 47.91], [-7.82, 2.09, 48.39], [-7.27, 4.83, 48.1], [-4.99, 2.82, 48.25], [-1.64, 0.54, 48.1], [-2.32, 3.45, 47.72], [-1.27, 2.18, 47.5], [-2.18, 5.01, 47.0], [-7.32, 4.95, 46.27], [-3.95, 3.21, 47.03], [-3.8, 4.94, 46.36], [-6.63, 3.41, 46.12], [-0.85, 2.05, 45.84], [-0.86, 5.01, 45.84], [-6.42, 0.61, 45.85], [-3.72, 1.96, 45.74], [-4.66, 0.44, 45.46], [-7.31, 2.06, 45.34], [-2.23, 2.07, 44.79], [-1.2, 4.97, 44.16], [-2.18, 0.63, 43.8], [-2.1, 3.51, 43.82], [-4.92, 0.14, 43.72], [-7.2, 1.98, 43.63], [-7.75, 4.88, 43.33], [-6.54, 0.43, 43.1], [-3.51, 0.43, 42.72], [-7.57, 3.3, 42.53], [-2.48, 3.3, 42.14], [-3.69, 2.01, 41.91], [-3.15, 4.85, 41.62], [-0.86, 3.01, 41.53], [-6.14, 0.65, 41.42], [-6.24, 3.5, 41.4], [-5.23, 2.11, 41.04], [-6.27, 4.97, 40.43], [-3.21, 4.98, 39.88], [-0.63, 3.34, 39.84], [-7.88, 4.9, 39.65], [-2.34, 3.53, 39.35], [-4.88, 2.11, 39.34], [-4.88, 4.98, 39.35], [-2.34, 0.66, 39.33], [-7.88, 2.03, 39.03], [-0.63, 0.47, 38.85], [-3.21, 2.11, 38.8], [-6.27, 2.1, 38.26], [-5.23, 4.98, 37.65], [-6.24, 0.63, 37.29], [-6.13, 3.52, 37.27], [-0.86, 0.14, 37.16], [-3.14, 1.98, 37.07], [-3.69, 4.88, 36.77], [-2.49, 0.43, 36.54], [-7.57, 0.43, 36.16], [-3.51, 3.3, 35.97], [-6.54, 3.3, 35.58], [-7.75, 2.01, 35.35], [-7.19, 4.87, 35.07], [-4.9, 3.06, 34.92], [-2.1, 0.64, 34.86], [-2.17, 3.5, 34.88], [-1.2, 2.11, 34.51], [-2.21, 4.94, 33.88], [-7.28, 4.95, 33.34], [-4.65, 3.33, 33.19], [-3.69, 4.83, 32.91], [-6.4, 3.51, 32.83], [-0.86, 2.14, 32.85], [-0.84, 4.93, 32.85], [-6.61, 0.58, 32.55], [-3.77, 2.07, 32.29], [-3.95, 0.37, 31.66], [-7.32, 2.13, 32.36], [-2.13, 2.17, 31.65], [-1.21, 5.0, 31.17], [-2.3, 0.57, 30.91], [-1.63, 3.41, 30.55], [-5.02, 0.03, 30.42], [-7.29, 2.0, 30.61], [-7.81, 4.95, 30.28], [-6.6, 0.37, 30.76], [-0.0, 3.28, 29.88]], "largest_force_eV_per_A": 0.049}, "notes_on_the_results": {"warnings": ["Alone, the slab of Si₃N₄ has states deep in its gap, as a face that isn't fully reconstructed does. Its bare levels, the dipole and the work may therefore be far from a real surface's, and so may the line-up where the crystals hardly bond.", "The joined cell has rearranged, moving an atom of Ag in AgBr by 2.6 Å, and another search could end elsewhere."]}, "run_times": ["structure search with the learned potential PET-MAD and D3 (128 atoms): 361 s on 16 vCPUs (AMD EPYC).", "r²SCAN+rVV10 potentials and edges of a bulk crystal in our DFT code, 2 runs (2 to 28 atoms): 5 to 8 s each on 16 vCPUs (AMD EPYC).", "HSE06 band edges of a bulk crystal in our DFT code, 2 runs (2 to 28 atoms): 5 to 12 s each on 16 vCPUs (AMD EPYC).", "r²SCAN+rVV10 relaxation of a slab in our DFT code, 5 runs (44 to 128 atoms): 57 to 397 s each on 16 vCPUs (Intel Xeon).", "r²SCAN+rVV10 single point of a slab in our DFT code, 5 runs (44 to 128 atoms): 46 to 253 s each on 16 vCPUs (Intel Xeon)."]}